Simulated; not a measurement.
{"formula": "TiNbSb", "space_group": "I4/mmm", "property": "magnetic ground state among collinear orders", "method": {"name": "r²SCAN", "program": "dft", "known_error": "On metals with no moment on V to Ni or in an f shell in our tests, it told rightly whether a magnet has a net moment or is an antiferromagnet in 4 of 7, gave moments to 7 of 18 that have no magnetic order, and made weak magnets' moments several times too large. Its competing phases and elements may have used any of our builds. Put on one zero, their energies agreed within 0.13 meV per atom in nine of ten, but about one magnetic run in fifty ended in another state."}, "notes": ["The moments are spins alone, and a site's is that within a sphere whose radius is about 0.4 of its atom's shortest bond.", "The values with spin–orbit coupling rest on a further run, with no atom moved and the spins started along c. All the others leave it out."], "caution": "Some of these results are doubtful; see the notes after them.", "structure": {"cell": {"a": 4.049, "c": 14.375}, "sites": [["Ti", "4e", 0, 0, 0.1579], ["Nb", "4c", 0, 0.5, 0], ["Sb", "4e", 0, 0, 0.3528]], "relaxed_in": "r²SCAN", "starting_structure": "a guess, made by putting other elements into a known structure and scaling its cell"}, "values": {"magnetic_order": "antiferromagnetic", "kind_of_order_is_decided_in_this_method": true, "net_moment_μB_per_formula_unit": 0.0, "site_moments_μB": {"Ti": [0.6, -0.6]}, "with_spin_orbit": {"sizes_of_spin_moments_μB": {"Ti": 0.6}}, "without_it_on_the_same_k_points": {"sizes_of_spin_moments_μB": {"Ti": 0.6}}, "list_of_orders": [{"order": "the ground state's order (spins opposed in half of the Ti–Ti pairs at 3.87 Å, all at 4.03 Å and none at 4.59 Å)", "energy_meV_per_magnetic_atom": -10.9}, {"order": "spins opposed in half of the Ti–Ti pairs at 3.87 Å, half at 4.03 Å and all at 4.59 Å (0.4 μB on Ti)", "energy_meV_per_magnetic_atom": -8.7}, {"order": "spins opposed in half of the Ti–Ti pairs at 3.87 Å, all at 4.03 Å and all at 4.59 Å (0.3 μB on Ti)", "energy_meV_per_magnetic_atom": -4.7}, {"order": "spins opposed in half of the Ti–Ti pairs at 3.87 Å, half at 4.03 Å and none at 4.59 Å (0.2 μB on Ti)", "energy_meV_per_magnetic_atom": -2.2}, {"order": "no moments", "energy_meV_per_magnetic_atom": 0}]}, "ground_state": {"method": "r²SCAN", "program": "dft", "energy_above_hull_meV_per_atom": 15}, "notes_on_the_results": {"notes": ["By their coarse meshes of k-points, the list's energies can be several meV off.", "Spins are opposed in half of the Ti–Ti pairs at 3.90 Å and in all at 4.05 Å. The spins form alternating (110) layers, 2.9 Å apart. Only some starts reach its moments, and DFT often gives such a metal moments that the real one lacks, so this one's may not be real.", "This is the lowest state found from 11 collinear starts. The list's distances and energies, per Ti, are from rougher runs with fewer k-points, on the structure relaxed from parallel spins. With the two compared states relaxed and with the full k-points, this state lies 11.8 meV per Ti below the state without moments."]}}